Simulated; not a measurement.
{"series": "Adsorption of compounds of Al on hydroxylated monoclinic HfO₂(001), with 7.6 bridging OH per nm², beyond DFT", "what_changes": "the ligands", "about": "These values are gathered from the members' own records, and the series may have further members that aren't given here. A pair of members is compared in the methods that have both. The methods disagree on it if two put it in opposite orders, each by more than any stated margin, and it's otherwise too close to tell if one is within that margin. Signs are counted likewise. A percentage is null where the mean size is within the margin. Agreement between methods doesn't show that they're right.", "quantities": [{"quantity": "adsorption energy, in eV", "methods_and_checks": ["Plane-wave PAW DFT, with one adsorbate in a periodic slab's cell. A learned potential proposed the poses, r²SCAN+rVV10 relaxed the best, and the other functionals took its lowest structure, which they relaxed again on metals and left as it was elsewhere, so another form may be lower in them. Each value is for the lowest structure found in which the adsorbate stays whole, counted from the clean slab and the free adsorbate, and is negative for binding. A member that reacted in every start, or in effect in its lowest structure, is missing. Reactions weren't searched for and no barrier was calculated, so a member with no remark on a lower product may be only metastable too. Members can also differ in their cell, as each one's coverage shows, and unlike surfaces in their slab's thickness and in how fully they're ended. The methods beyond DFT are single points on r²SCAN+rVV10's structures. The RPA takes the whole slab and PBEsol's orbitals, and rSE adds renormalised single excitations. A CCSD(T)-corrected value is RPA+rSE's on the slab, or failing that r²SCAN+rVV10's, plus CCSD(T)'s difference from it on a capped cluster."], "members": [{"member": "AlCl3", "note": "0.9 per nm²; Al bonded to the surface's O at 1.76 Å, hydrogen-bonded; counted from the monomer, though its vapour can be largely dimers; the search also met a lower product of a reaction, at -3.35 eV in r²SCAN+rVV10; in r²SCAN+rVV10 its class is unchecked against measurements; in RPA+rSE its class is unchecked against measurements", "RPA+rSE": -2.69, "RPA": -2.55, "r²SCAN+rVV10": -2.82, "rev-vdW-DF2": -2.44, "RPBE-D3": -2.29, "HSE06-D3": -3.0, "ωB97M-V": -2.87}, {"member": "AlMe2Cl", "note": "0.9 per nm²; Al bonded to the surface's O at 1.82 Å; counted from the monomer, though its vapour can be largely dimers; in r²SCAN+rVV10 its class is unchecked against measurements; in RPA+rSE its class is unchecked against measurements", "RPA+rSE": -2.2, "RPA": -2.01, "r²SCAN+rVV10": -2.28, "rev-vdW-DF2": -1.92, "RPBE-D3": -1.75, "HSE06-D3": -2.4, "ωB97M-V": -2.32}, {"member": "AlMe3", "note": "0.9 per nm²; Al bonded to the surface's O at 1.84 Å; counted from the monomer, though its vapour can be largely dimers; in r²SCAN+rVV10 its class is unchecked against measurements; in RPA+rSE its class is unchecked against measurements", "RPA+rSE": -1.72, "RPA": -1.49, "r²SCAN+rVV10": -1.81, "rev-vdW-DF2": -1.46, "RPBE-D3": -1.35, "HSE06-D3": -1.9, "ωB97M-V": -1.82}], "agreement": {"margin": 0.05, "all methods": {"on_each_member's_sign": {"agree": 3, "disagree": 0}, "on_each_pair's_order": {"agree": 3, "disagree": 0}}, "RPA against RPA+rSE": {"on_each_member's_sign": {"agree": 3, "disagree": 0}, "on_each_pair's_order": {"agree": 3, "disagree": 0}, "mean_difference": 0.187, "mean_absolute_difference_as_percent_of_the_mean_size": 8.5, "mean_absolute_difference_in_changes_between_members_as_percent_of_their_mean_size": 9.3}, "r²SCAN+rVV10 against RPA+rSE": {"on_each_member's_sign": {"agree": 3, "disagree": 0}, "on_each_pair's_order": {"agree": 3, "disagree": 0}, "mean_difference": -0.1, "mean_absolute_difference_as_percent_of_the_mean_size": 4.5, "mean_absolute_difference_in_changes_between_members_as_percent_of_their_mean_size": 5.2}, "rev-vdW-DF2 against RPA+rSE": {"on_each_member's_sign": {"agree": 3, "disagree": 0}, "on_each_pair's_order": {"agree": 3, "disagree": 0}, "mean_difference": 0.263, "mean_absolute_difference_as_percent_of_the_mean_size": 12.0, "mean_absolute_difference_in_changes_between_members_as_percent_of_their_mean_size": 3.1}, "RPBE-D3 against RPA+rSE": {"on_each_member's_sign": {"agree": 3, "disagree": 0}, "on_each_pair's_order": {"agree": 3, "disagree": 0}, "mean_difference": 0.407, "mean_absolute_difference_as_percent_of_the_mean_size": 18.5, "mean_absolute_difference_in_changes_between_members_as_percent_of_their_mean_size": 8.2}, "HSE06-D3 against RPA+rSE": {"on_each_member's_sign": {"agree": 3, "disagree": 0}, "on_each_pair's_order": {"agree": 3, "disagree": 0}, "mean_difference": -0.23, "mean_absolute_difference_as_percent_of_the_mean_size": 10.4, "mean_absolute_difference_in_changes_between_members_as_percent_of_their_mean_size": 13.4}, "ωB97M-V against RPA+rSE": {"on_each_member's_sign": {"agree": 3, "disagree": 0}, "on_each_pair's_order": {"agree": 3, "disagree": 0}, "mean_difference": -0.133, "mean_absolute_difference_as_percent_of_the_mean_size": 6.1, "mean_absolute_difference_in_changes_between_members_as_percent_of_their_mean_size": 8.2}}}]}